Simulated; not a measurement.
{"material": "C2/c Ta₂O₅(100) on F-43m AlAs(110)", "family": "junctions of semiconductors and insulators", "design": {"substrate": "AlAs", "film": "Ta2O5", "fit": 1}, "method": "One abrupt interface between two stoichiometric slabs in vacuum, at 0 K, with the film strained to the substrate. Indices are on the axes of each space group's standard setting. Each crystal was relaxed beforehand in r²SCAN+rVV10 in VASP. The learned potential PET-MAD ranked its faces and endings, and with D3 chose the arrangement, and but for magnetic metals and some other magnets set the film's thinning and inner displacements and each slab's far face, which DFT holds as they are. r²SCAN+rVV10 in our DFT code (PAW, 480 eV, dipole correction) relaxed up to 6 Å on each side of the interface, and the same atoms of each slab alone, for up to three pairs of endings. The values are those of the pair with the highest work of separation less the cost of its two cuts, which is the potential's less what the bare slabs gain in DFT. Band edges are those of the unstrained bulk crystals in HSE06, plus any spin–orbit shift from r²SCAN in VASP, lined up by the atoms' potentials in each slab's middle, and followed to the interface along any field there.", "check_against_measurements": {"summary": "The valence offsets were compared with published measurements on 103 pairs, whatever face was measured, and the conduction offsets on 40, many of them derived from measured gaps. They were 0.91 and 0.93 eV off (root mean square). Half of the valence offsets were within 0.38 eV, but 19 missed by over 1 eV, and the worst by 3.9 eV. Sorted afterwards, those with a face that is said to be made neutral by a partly filled plane, or with a warning of a field, did no better than predicting no change, and those with a gap of over 6 eV were about 1.2 eV off. The work and the dipole are unchecked. About a fifth of the library was added after this comparison: most of its magnets, ordered alloys and semimetals, every crystal of over 24 atoms, and those with Pr, Nd or a noble gas.", "properties": {"valence offset": {"bar": "missed, with a mean error in a change of 0.92 eV, against a bar of 0.35 and 1.76 for predicting no change", "least_change_taken_as_resolved": "0.95 eV"}, "conduction offset": {"bar": "missed, with a mean error in a change of 0.70 eV, against a bar of 0.35 and 1.42 for predicting no change", "least_change_taken_as_resolved": "0.95 eV"}}}, "known_limit": "Our DFT code often warns that a k-mesh, which is shifted off Γ, lacks the crystal's symmetry. For 107 bulk crystals with that warning, the HSE06 gaps were within 0.1 eV of VASP's. Its effect on the slabs is untested.", "warnings": ["This is the B form of Ta₂O₅, which is made under pressure, and not the form of usual films.", "Nothing tests how far the two crystals would react in time, or whether this interface could be grown. Other faces, endings or oxygen contents can give very different values."], "caution": "Some of these results are doubtful; see the notes after them.", "substrate": {"formula": "AlAs", "space_group": "F-43m", "lattice_lengths_A": [5.667, 5.667, 5.667], "face": "(110)", "cells_in_the_ending": 1, "outer_planes_before_relaxing": "AlAs, AlAs at 2.0 Å", "on_the_relaxed_bare_face": "each element's outermost atom lies at a depth of 0.0 Å for As and 0.7 Å for Al", "hse06_gap_eV": 1.98, "r2scan_rvv10_gap_without_spin_orbit_coupling_eV": 1.76, "spin_orbit_coupling_included": true, "bare_ionisation_energy_eV": 5.74, "bare_electron_affinity_eV": 3.76}, "film": {"formula": "Ta2O5", "space_group": "C2/c", "lattice_lengths_A": [12.798, 4.838, 5.511], "face": "(100)", "cells_in_the_ending": 1, "outer_planes_before_relaxing": "O₂, Ta₂ at 0.8 Å, O₂ at 1.2 Å, O₂ at 2.5 Å", "on_the_relaxed_bare_face": "each element's outermost atom lies at a depth of 0.0 Å for O and 0.7 Å for Ta", "note": "The lattice lengths are the unstrained crystal's, and the bare levels the strained film's.", "hse06_gap_eV": 4.69, "r2scan_rvv10_gap_without_spin_orbit_coupling_eV": 3.68, "spin_orbit_coupling_included": true, "bare_ionisation_energy_eV": 8.7, "bare_electron_affinity_eV": 4.01}, "fit": "4 cells of Ta₂O₅(100) on 5 of AlAs(110), with [001] along [001], in 113.6 Å² and 258 atoms; the film is strained by +3.5% and +2.8% in the plane and −1.7% along its normal", "values": {"valence_offset_eV": -3.5, "conduction_offset_eV": -0.79, "work_of_separation_J_per_m2": 0.94, "shortest_distance_across_A": 1.73, "interface_dipole_eV": -0.55, "alignment": "staggered (type II), with the lower conduction edge in Ta₂O₅ and the higher valence edge in AlAs"}, "standard_errors": {}, "definitions": {"valence_offset_eV": "The film's valence edge less the substrate's.", "conduction_offset_eV": "The film's conduction edge less the substrate's.", "work_of_separation_J_per_m2": "The energy to part the interface into two relaxed slabs, with the film still strained.", "shortest_distance_across_A": "The shortest distance between an atom of the substrate and one of the film.", "interface_dipole_eV": "How far joining raises the film's levels against the substrate's, from where a common vacuum level puts them."}, "search": ["the learned potential PET-MAD, with D3's dispersion, relaxed 32 placings, and has a work of separation of 0.98 J/m² for this one", "AlAs ends, before relaxing and in one cell of its face, in AlAs, AlAs at 2.0 Å", "Ta₂O₅ ends, before relaxing and in one cell of its face, in O₂, Ta₂ at 0.8 Å, O₂ at 1.2 Å, O₂ at 2.5 Å"], "other_endings": [], "bonding": "shortest distance across 1.73 Å (O–Al, the film's atom first); contacts within 1.17 times their covalent radii and 0.7 Å of both atoms' shortest: O–Al 4.4 per nm² at 1.73–1.88 Å, Ta–As 4.4 per nm² at 2.66–3.37 Å", "structure": {"cell_A": [[0.0, 5.667, 0.0], [-20.037, 0.0, 0.0], [0.0, 0.0, 50.4]], "symbols": "Al As Al As Al As Al As Al As Al As Al As Al As Al As Al As Al As Al As Al As Al As Al As Al As Al As Al As Al As Al As Al As Al As Al As Al As Al As Al As Al As Al As Al As Al As Al As Al As Al As Al As Al As Al As Al As Al As Al As Al As Al As Al As Al As Al As Al As O O Ta Ta O O O O O O Ta Ta O O O O Ta Ta O O O O O O Ta Ta O O O O Ta Ta O O O O O O Ta Ta O O O O Ta Ta O O O O O O Ta Ta O O O O Ta Ta O O O O O O Ta Ta O O O O Ta Ta O O O O O O Ta Ta O O O O Ta Ta O O O O O O Ta Ta O O O O Ta Ta O O O O O O Ta Ta O O O O Ta Ta O O O O O O Ta Ta O O O O Ta Ta O O O O O O Ta Ta O O O O Ta Ta O O O O O O Ta Ta O O O O Ta Ta O O O O O O Ta Ta O O", "substrate_atoms": 90, "positions_from_the_learned_potential_A": [[-16.03, 5.24, 8.21], [-14.03, 4.08, 7.53], [-14.02, 2.85, 9.65], [-16.03, 1.43, 9.77], [-16.03, 5.65, 11.77], [-14.02, 4.22, 11.73], [-14.03, 2.83, 13.75], [-16.03, 1.42, 13.75], [-16.03, 0.0, 15.76], [-14.03, 4.25, 15.76], [-14.03, 2.83, 17.76], [-16.03, 1.42, 17.76], [-16.04, 0.02, 19.83], [-14.03, 4.26, 19.75], [-13.95, 2.8, 21.75], [-15.99, 1.44, 21.87], [-15.85, 5.45, 23.73], [-13.74, 4.26, 23.62], [-12.03, 5.24, 8.21], [-10.02, 4.08, 7.53], [-10.02, 2.85, 9.65], [-12.02, 1.43, 9.77], [-12.02, 5.65, 11.77], [-10.02, 4.22, 11.73], [-10.02, 2.83, 13.75], [-12.02, 1.42, 13.75], [-12.02, 0.0, 15.76], [-10.02, 4.25, 15.76], [-10.02, 2.83, 17.76], [-12.02, 1.42, 17.76], [-12.0, 5.64, 19.7], [-10.01, 4.23, 19.77], [-9.93, 2.91, 21.85], [-11.9, 1.49, 21.56], [-11.88, 0.08, 23.47], [-9.86, 4.39, 23.92], [-8.02, 5.24, 8.21], [-6.01, 4.08, 7.53], [-6.01, 2.85, 9.65], [-8.02, 1.43, 9.77], [-8.01, 5.65, 11.77], [-6.01, 4.22, 11.73], [-6.01, 2.83, 13.75], [-8.01, 1.42, 13.75], [-8.01, 0.0, 15.76], [-6.01, 4.25, 15.76], [-6.01, 2.83, 17.76], [-8.01, 1.42, 17.76], [-8.05, 5.65, 19.72], [-6.01, 4.31, 19.63], [-6.06, 2.78, 21.49], [-8.05, 1.42, 21.64], [-7.79, 0.05, 23.63], [-6.21, 3.99, 23.45], [-4.01, 5.24, 8.21], [-2.01, 4.08, 7.53], [-2.0, 2.85, 9.65], [-4.01, 1.43, 9.77], [-4.01, 5.65, 11.77], [-2.0, 4.22, 11.73], [-2.0, 2.83, 13.75], [-4.01, 1.42, 13.75], [-4.01, 0.0, 15.76], [-2.0, 4.25, 15.76], [-2.0, 2.83, 17.76], [-4.01, 1.42, 17.76], [-3.96, 5.65, 19.77], [-1.99, 4.21, 19.8], [-2.14, 2.83, 21.89], [-4.1, 1.38, 21.75], [-4.38, 5.46, 23.64], [-2.27, 4.25, 23.83], [-0.0, 5.24, 8.21], [-18.04, 4.08, 7.53], [-18.03, 2.85, 9.65], [-0.0, 1.43, 9.77], [-20.04, 5.65, 11.77], [-18.03, 4.22, 11.73], [-18.03, 2.83, 13.75], [0.0, 1.42, 13.75], [0.0, 0.0, 15.76], [-18.03, 4.25, 15.76], [-18.03, 2.83, 17.76], [-20.04, 1.42, 17.76], [-0.01, 0.02, 19.84], [-18.04, 4.23, 19.81], [-18.05, 2.81, 21.88], [-0.08, 1.45, 21.88], [-0.15, 5.48, 23.74], [-18.01, 4.29, 23.77], [-0.23, 5.27, 42.87], [-5.22, 2.43, 42.86], [-1.38, 3.84, 42.18], [-4.07, 1.01, 42.18], [-2.71, 2.41, 42.25], [-2.74, 5.24, 42.24], [-4.59, 1.04, 40.37], [-0.86, 3.87, 40.37], [-2.97, 2.9, 39.01], [-2.47, 0.07, 39.01], [-3.95, 1.41, 38.62], [-1.5, 4.24, 38.62], [-4.9, 5.17, 37.88], [-0.55, 2.34, 37.88], [-3.05, 1.22, 36.75], [-2.39, 4.05, 36.75], [-4.0, 5.01, 36.01], [-1.44, 2.17, 36.0], [-4.95, 3.49, 35.62], [-0.5, 0.65, 35.62], [-2.11, 2.59, 34.26], [-3.33, 5.43, 34.27], [-0.49, 4.53, 32.91], [-4.95, 1.7, 32.91], [-1.44, 3.02, 32.52], [-4.0, 0.18, 32.53], [-2.39, 1.13, 31.78], [-3.05, 3.97, 31.78], [-0.53, 2.85, 30.66], [-4.9, 0.01, 30.61], [-1.47, 0.94, 29.99], [-3.92, 3.78, 29.9], [-2.4, 5.13, 29.54], [-2.92, 2.29, 29.5], [-4.43, 4.27, 28.11], [-0.47, 1.35, 28.34], [-2.47, 0.27, 26.65], [-2.26, 3.03, 26.9], [-3.51, 4.33, 26.44], [-1.05, 1.55, 26.62], [-4.69, 2.91, 25.76], [-0.12, 0.17, 25.52], [-5.24, 5.27, 42.87], [-10.23, 2.43, 42.86], [-6.39, 3.84, 42.18], [-9.08, 1.01, 42.18], [-7.72, 2.41, 42.25], [-7.75, 5.24, 42.24], [-9.6, 1.04, 40.37], [-5.87, 3.87, 40.37], [-7.98, 2.9, 39.01], [-7.48, 0.07, 39.01], [-8.96, 1.41, 38.62], [-6.5, 4.24, 38.62], [-9.91, 5.17, 37.88], [-5.55, 2.34, 37.88], [-8.06, 1.22, 36.75], [-7.4, 4.05, 36.75], [-9.01, 5.01, 36.01], [-6.45, 2.17, 36.0], [-9.95, 3.49, 35.62], [-5.51, 0.65, 35.62], [-7.12, 2.59, 34.26], [-8.34, 5.43, 34.27], [-5.5, 4.53, 32.91], [-9.96, 1.7, 32.91], [-6.45, 3.02, 32.52], [-9.01, 0.18, 32.53], [-7.4, 1.13, 31.78], [-8.06, 3.97, 31.78], [-5.53, 2.83, 30.59], [-9.9, 5.62, 30.62], [-6.5, 0.95, 29.86], [-8.97, 3.79, 29.89], [-7.5, 5.14, 29.5], [-7.94, 2.32, 29.48], [-9.55, 4.12, 28.02], [-5.9, 1.19, 28.01], [-7.32, 0.9, 25.09], [-7.27, 3.13, 26.51], [-9.02, 3.52, 26.32], [-5.93, 1.59, 26.16], [-9.86, 1.96, 26.15], [-4.74, 0.17, 25.43], [-10.25, 5.27, 42.87], [-15.24, 2.43, 42.86], [-11.4, 3.84, 42.18], [-14.09, 1.01, 42.18], [-12.73, 2.41, 42.25], [-12.76, 5.24, 42.24], [-14.61, 1.04, 40.37], [-10.88, 3.87, 40.37], [-12.99, 2.9, 39.01], [-12.49, 0.07, 39.01], [-13.96, 1.41, 38.62], [-11.51, 4.24, 38.62], [-14.91, 5.17, 37.88], [-10.56, 2.34, 37.88], [-13.07, 1.22, 36.75], [-12.41, 4.05, 36.75], [-14.02, 5.01, 36.01], [-11.46, 2.17, 36.0], [-14.96, 3.49, 35.62], [-10.51, 0.65, 35.62], [-12.13, 2.59, 34.26], [-13.35, 5.43, 34.27], [-10.51, 4.53, 32.91], [-14.97, 1.7, 32.91], [-11.46, 3.02, 32.52], [-14.02, 0.18, 32.53], [-12.41, 1.13, 31.78], [-13.07, 3.97, 31.78], [-10.54, 2.84, 30.61], [-14.92, 5.64, 30.67], [-11.53, 0.89, 29.94], [-13.98, 3.75, 29.89], [-12.52, 5.08, 29.53], [-13.0, 2.27, 29.49], [-14.73, 4.14, 28.15], [-10.94, 1.19, 28.2], [-13.17, 0.29, 26.78], [-12.55, 3.32, 26.61], [-14.19, 4.34, 26.33], [-11.86, 1.6, 26.53], [-15.18, 2.77, 25.83], [-11.86, 1.27, 24.72], [-15.26, 5.27, 42.87], [-0.21, 2.43, 42.86], [-16.41, 3.84, 42.18], [-19.1, 1.01, 42.18], [-17.74, 2.41, 42.25], [-17.76, 5.24, 42.24], [-19.61, 1.04, 40.37], [-15.88, 3.87, 40.37], [-18.0, 2.9, 39.01], [-17.5, 0.07, 39.01], [-18.97, 1.41, 38.62], [-16.52, 4.24, 38.62], [-19.92, 5.17, 37.88], [-15.57, 2.34, 37.88], [-18.08, 1.22, 36.75], [-17.42, 4.05, 36.75], [-19.03, 5.01, 36.01], [-16.47, 2.17, 36.0], [-19.97, 3.49, 35.62], [-15.52, 0.65, 35.62], [-17.14, 2.59, 34.26], [-18.36, 5.43, 34.27], [-15.52, 4.53, 32.91], [-19.98, 1.7, 32.91], [-16.47, 3.02, 32.52], [-19.03, 0.18, 32.53], [-17.42, 1.13, 31.78], [-18.08, 3.97, 31.78], [-15.57, 2.82, 30.66], [-19.91, 5.65, 30.68], [-16.52, 0.91, 30.01], [-18.96, 3.77, 29.9], [-17.49, 5.12, 29.53], [-17.96, 2.29, 29.5], [-19.61, 4.23, 28.15], [-15.66, 1.31, 28.3], [-17.83, 0.27, 26.64], [-17.53, 3.06, 26.82], [-18.87, 4.3, 26.38], [-16.4, 1.53, 26.65], [-20.02, 2.88, 25.75], [-15.53, 0.08, 25.52]], "relaxed_positions_A": [[-16.03, 5.24, 8.21], [-14.03, 4.08, 7.53], [-14.02, 2.85, 9.65], [-16.03, 1.43, 9.77], [-16.03, 5.65, 11.77], [-14.02, 4.22, 11.73], [-14.03, 2.83, 13.75], [-16.03, 1.42, 13.75], [-16.03, 0.0, 15.76], [-14.03, 4.25, 15.76], [-14.03, 2.83, 17.76], [-16.03, 1.42, 17.76], [-16.04, 0.02, 19.82], [-14.03, 4.27, 19.76], [-13.95, 2.8, 21.73], [-15.99, 1.45, 21.88], [-15.82, 5.48, 23.72], [-13.71, 4.27, 23.64], [-12.03, 5.24, 8.21], [-10.02, 4.08, 7.53], [-10.02, 2.85, 9.65], [-12.02, 1.43, 9.77], [-12.02, 5.65, 11.77], [-10.02, 4.22, 11.73], [-10.02, 2.83, 13.75], [-12.02, 1.42, 13.75], [-12.02, 0.0, 15.76], [-10.02, 4.25, 15.76], [-10.02, 2.83, 17.76], [-12.02, 1.42, 17.76], [-11.99, 5.63, 19.69], [-10.0, 4.23, 19.78], [-9.91, 2.89, 21.85], [-11.9, 1.5, 21.55], [-11.85, 0.12, 23.47], [-9.88, 4.39, 23.96], [-8.02, 5.24, 8.21], [-6.01, 4.08, 7.53], [-6.01, 2.85, 9.65], [-8.02, 1.43, 9.77], [-8.01, 5.65, 11.77], [-6.01, 4.22, 11.73], [-6.01, 2.83, 13.75], [-8.01, 1.42, 13.75], [-8.01, 0.0, 15.76], [-6.01, 4.25, 15.76], [-6.01, 2.83, 17.76], [-8.01, 1.42, 17.76], [-8.04, 5.65, 19.71], [-6.01, 4.3, 19.66], [-6.07, 2.78, 21.53], [-8.03, 1.38, 21.69], [-7.78, -0.02, 23.66], [-6.22, 3.85, 23.59], [-4.01, 5.24, 8.21], [-2.01, 4.08, 7.53], [-2.0, 2.85, 9.65], [-4.01, 1.43, 9.77], [-4.01, 5.65, 11.77], [-2.0, 4.22, 11.73], [-2.0, 2.83, 13.75], [-4.01, 1.42, 13.75], [-4.01, 0.0, 15.76], [-2.0, 4.25, 15.76], [-2.0, 2.83, 17.76], [-4.01, 1.42, 17.76], [-3.98, 5.65, 19.75], [-2.01, 4.2, 19.82], [-2.16, 2.8, 21.87], [-4.11, 1.34, 21.78], [-4.4, 5.4, 23.63], [-2.26, 4.22, 23.87], [-0.0, 5.24, 8.21], [-18.04, 4.08, 7.53], [-18.03, 2.85, 9.65], [-0.0, 1.43, 9.77], [-20.04, 5.65, 11.77], [-18.03, 4.22, 11.73], [-18.03, 2.83, 13.75], [0.0, 1.42, 13.75], [0.0, 0.0, 15.76], [-18.03, 4.25, 15.76], [-18.03, 2.83, 17.76], [-20.04, 1.42, 17.76], [-0.03, 0.01, 19.82], [-18.04, 4.24, 19.82], [-18.06, 2.81, 21.86], [-0.08, 1.44, 21.89], [-0.16, 5.5, 23.75], [-17.98, 4.31, 23.78], [-0.22, 5.28, 42.86], [-5.21, 2.45, 42.86], [-1.37, 3.86, 42.18], [-4.07, 1.02, 42.18], [-2.7, 2.43, 42.24], [-2.73, 5.26, 42.24], [-4.58, 1.05, 40.37], [-0.85, 3.89, 40.37], [-2.96, 2.92, 39.01], [-2.46, 0.08, 39.0], [-3.94, 1.43, 38.61], [-1.49, 4.26, 38.61], [-4.89, 5.19, 37.87], [-0.54, 2.36, 37.87], [-3.04, 1.24, 36.75], [-2.39, 4.07, 36.75], [-3.99, 5.02, 36.0], [-1.43, 2.19, 36.0], [-4.94, 3.5, 35.61], [-0.49, 0.67, 35.62], [-2.1, 2.61, 34.26], [-3.33, 5.45, 34.26], [-0.48, 4.55, 32.91], [-4.94, 1.72, 32.9], [-1.44, 3.03, 32.52], [-3.99, 0.2, 32.52], [-2.39, 1.15, 31.77], [-3.04, 3.99, 31.78], [-0.53, 2.87, 30.67], [-4.89, 0.03, 30.62], [-1.46, 0.98, 29.96], [-3.93, 3.81, 29.88], [-2.39, 5.15, 29.55], [-2.92, 2.32, 29.5], [-4.43, 4.31, 28.14], [-0.46, 1.36, 28.33], [-2.49, 0.37, 26.69], [-2.18, 3.15, 26.97], [-3.48, 4.38, 26.43], [-1.06, 1.61, 26.61], [-4.6, 2.93, 25.86], [-0.13, 0.22, 25.52], [-5.23, 5.28, 42.86], [-10.22, 2.45, 42.86], [-6.38, 3.86, 42.18], [-9.08, 1.02, 42.18], [-7.71, 2.43, 42.24], [-7.74, 5.26, 42.24], [-9.59, 1.05, 40.37], [-5.86, 3.89, 40.37], [-7.97, 2.92, 39.01], [-7.47, 0.08, 39.0], [-8.95, 1.43, 38.61], [-6.5, 4.26, 38.61], [-9.9, 5.19, 37.87], [-5.55, 2.36, 37.87], [-8.05, 1.24, 36.75], [-7.4, 4.07, 36.75], [-9.0, 5.02, 36.0], [-6.44, 2.19, 36.0], [-9.95, 3.5, 35.61], [-5.5, 0.67, 35.62], [-7.11, 2.61, 34.26], [-8.33, 5.45, 34.26], [-5.49, 4.55, 32.91], [-9.95, 1.72, 32.9], [-6.45, 3.03, 32.52], [-9.0, 0.2, 32.52], [-7.39, 1.15, 31.77], [-8.05, 3.99, 31.78], [-5.53, 2.85, 30.6], [-9.89, 5.65, 30.63], [-6.48, 0.99, 29.82], [-8.97, 3.82, 29.87], [-7.49, 5.17, 29.5], [-7.94, 2.34, 29.49], [-9.57, 4.13, 28.03], [-5.9, 1.22, 27.99], [-7.34, 0.83, 25.16], [-7.26, 3.13, 26.56], [-9.01, 3.54, 26.32], [-5.93, 1.63, 26.11], [-9.83, 1.96, 26.15], [-4.73, 0.19, 25.43], [-10.24, 5.28, 42.86], [-15.23, 2.45, 42.86], [-11.39, 3.86, 42.18], [-14.09, 1.02, 42.18], [-12.72, 2.43, 42.24], [-12.75, 5.26, 42.24], [-14.6, 1.05, 40.37], [-10.87, 3.89, 40.37], [-12.98, 2.92, 39.01], [-12.48, 0.08, 39.0], [-13.96, 1.43, 38.61], [-11.51, 4.26, 38.61], [-14.91, 5.19, 37.87], [-10.56, 2.36, 37.87], [-13.06, 1.24, 36.75], [-12.4, 4.07, 36.75], [-14.01, 5.02, 36.0], [-11.45, 2.19, 36.0], [-14.96, 3.5, 35.61], [-10.51, 0.67, 35.62], [-12.12, 2.61, 34.26], [-13.34, 5.45, 34.26], [-10.5, 4.55, 32.91], [-14.96, 1.72, 32.9], [-11.45, 3.03, 32.52], [-14.01, 0.2, 32.52], [-12.4, 1.15, 31.77], [-13.06, 3.99, 31.78], [-10.54, 2.86, 30.62], [-14.92, 5.67, 30.67], [-11.51, 0.93, 29.92], [-13.98, 3.79, 29.86], [-12.52, 5.11, 29.53], [-12.99, 2.31, 29.49], [-14.73, 4.17, 28.16], [-10.92, 1.21, 28.2], [-13.13, 0.31, 26.78], [-12.55, 3.35, 26.63], [-14.17, 4.38, 26.3], [-11.84, 1.64, 26.5], [-15.17, 2.8, 25.83], [-11.86, 1.34, 24.7], [-15.25, 5.28, 42.86], [-0.2, 2.45, 42.86], [-16.4, 3.86, 42.18], [-19.1, 1.02, 42.18], [-17.73, 2.43, 42.24], [-17.76, 5.26, 42.24], [-19.61, 1.05, 40.37], [-15.88, 3.89, 40.37], [-17.99, 2.92, 39.01], [-17.49, 0.08, 39.0], [-18.97, 1.43, 38.61], [-16.52, 4.26, 38.61], [-19.92, 5.19, 37.87], [-15.57, 2.36, 37.87], [-18.07, 1.24, 36.75], [-17.41, 4.07, 36.75], [-19.02, 5.02, 36.0], [-16.46, 2.19, 36.0], [-19.97, 3.5, 35.61], [-15.52, 0.67, 35.62], [-17.13, 2.61, 34.26], [-18.35, 5.45, 34.26], [-15.51, 4.55, 32.91], [-19.97, 1.72, 32.9], [-16.46, 3.03, 32.52], [-19.02, 0.2, 32.52], [-17.41, 1.15, 31.77], [-18.07, 3.99, 31.78], [-15.57, 2.85, 30.67], [-19.9, 5.68, 30.68], [-16.51, 0.95, 29.99], [-18.97, 3.81, 29.87], [-17.48, 5.15, 29.53], [-17.95, 2.32, 29.5], [-19.61, 4.25, 28.16], [-15.65, 1.32, 28.29], [-17.84, 0.33, 26.65], [-17.52, 3.11, 26.85], [-18.85, 4.34, 26.34], [-16.4, 1.57, 26.64], [-19.99, 2.94, 25.73], [-15.52, 0.12, 25.53]], "largest_force_eV_per_A": 0.082}, "notes_on_the_results": {"warnings": ["Alone, the slab of Ta₂O₅ has states deep in its gap, as a face that isn't fully reconstructed does. Its bare levels, the dipole and the work may therefore be far from a real surface's, and so may the line-up where the crystals hardly bond.", "The joined cell has rearranged, moving an atom of O in Ta₂O₅ by 2.2 Å, and another search could end elsewhere.", "The crystals have begun to react or mix, and the values include that. These atoms have lost at least half of their shortest bonds to their own crystal, and are bonded to the other: 2 O of Ta₂O₅ (from Ta to Al)."]}, "run_times": ["structure search with the learned potential PET-MAD and D3 (258 atoms): 633 s on 16 vCPUs (Intel Xeon).", "r²SCAN+rVV10 potentials and edges of a bulk crystal in our DFT code, 2 runs (2 to 14 atoms): 4 to 9 s each on 16 vCPUs (AMD EPYC, Intel Xeon).", "HSE06 band edges of a bulk crystal in our DFT code, 2 runs (2 to 14 atoms): 6 to 10 s each on 16 vCPUs (AMD EPYC).", "r²SCAN+rVV10 relaxation of a slab in our DFT code, 3 runs (90 to 258 atoms): 126 to 3,356 s each on 16 vCPUs (Intel Xeon).", "r²SCAN+rVV10 single point of a slab in our DFT code, 3 runs (90 to 258 atoms): 82 to 430 s each on 16 vCPUs (Intel Xeon)."]}